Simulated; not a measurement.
{"series": "Thermal ALD from MoCl4 and Al(CH3)3", "what_changes": "the film or its face", "about": "These values are gathered from the members' own records, and the series may have further members that aren't given here. A pair of members is compared in the methods that have both. The methods disagree on it if two put it in opposite orders, each by more than any stated margin, and it's otherwise too close to tell if one is within that margin. Signs are counted likewise. A percentage is null where the mean size is within the margin. Agreement between methods doesn't show that they're right.", "quantities": [{"quantity": "the width of the film's window of self-limited growth up to 400 °C, in K (25 for each temperature in it)", "methods_and_checks": ["Our own mean-field simulations of thermal ALD on one face of the film, every 25 °C from 50 to 650 °C, with rate constants from plane-wave DFT: rev-vdW-DF2's structures and vibrations, and each functional's single points. Doses are 10 Pa of the precursor for 2 s and 100 Pa of each co-reactant for 10 s. optB88-vdW is close kin to rev-vdW-DF2, and RPBE has no dispersion, which can give a molecule a false barrier to landing. The model has only the film's own surface and buries free carbon only where a quantity says so, so it can miss the decomposition that ends a real window. It assumes that by-products never return, so that an uphill cycle can run, that a dose of Si or B limits itself, and that just one layer of a compound film can react in a cycle, and mixes freely. It also assumes that H and a co-reactant's own species don't crowd the precursor's, though in DFT's layers they do. Many windows rest on that, so a note gives rev-vdW-DF2's value with shared crowding where it differs. Each cycle has its own list of steps, whose choice can change a carbon-bearing precursor's growth hundreds of times, and decide whether there is any. A full layer can jam, since a step's products need their whole size in it, which can give a false lack of growth. Growth can be very sensitive to those sizes: making one residue 7% smaller cut one cycle's a hundredfold, and giving fragments that differ only in H their own sizes, in place of one, moved some onsets by over 200 K, in several functionals alike. Growth counts as the film's where it's near its composition, the precursor doesn't go on depositing with its residues, and no one foreign solid stays favoured, with over one atom a nm² of its foreign elements on the face, through all the doses (in unlimited growth, the precursor's) of the last cycle, or of most of the last ones where they swing. One usually is after some dose, so a real film may be impure. Growth doesn't count as self-limited where a longer dose of the precursor, or of a co-reactant with Al or Zn, was found to raise the deposit steeply, to several layers. All four functionals put every checked deposition from a halide, a carbonyl or RuO4 too far uphill, by about half of its enthalpy's mean size, so a lack of growth, or etching, may be false even where they agree. This model missed our pass mark against published processes (70% of each outcome right, and temperatures within 50 K, better than guessing their median and 75% in order). So did an earlier version, whose cases guided its changes. It ran at its own doses, on flat faces, and is fitted to no case, but wasn't built blind to any. Growth counted, self-limited or not, at any temperature that the paper tried, unless one foreign solid stayed favoured. The figures are rev-vdW-DF2's. Its new cases are too few for a pass. Of 6 processes that grew the metal, it grew it in 3, but all of those are just old cases with one more dose. In 6 that grew an oxide or a nitride, it grew no metal, but nothing else either. For 7 precursors, its temperatures of decomposition were a mean 219 K from the published ones (42% of the absolute temperature; +162 K with its sign), or 120 K (23%; +40 K) if their carbon can become graphite, against 85 K for guessing their median. Many of the published ones are only upper bounds, and one is disputed. On the old cases, which are no test of the changes, it grew the metal in 19 of the 24 that did (RPBE in 4, and rev-vdW-DF2 in 2 if every adsorbate crowds every other), and wrongly in 3 of the 11 that didn't. It was off by 78 K (16%; +58 K) in 18 lowest reported temperatures of growth, against 47 K for guessing, and by 267 K (50%; +255 K) in 8 of decomposition, or 126 K (24%; +37 K) with graphite, against 86 K. Temperatures outside 50 to 650 °C count as those ends, and without graphite 9 of the 15 precursors didn't decompose below 650 °C. Most of the processes that grew the metal burn the ligands of Ru, Rh or Ir, and none confirms the model's growth from a chloride, or of a silicide or an aluminide. The model also missed our pass mark on published processes for Co, Cu, Ni, Pt, W and four nitrides, with no silicide or aluminide among them. They were listed beforehand, but the model was then changed after runs on closely related cycles, and a few weren't calculated. In rev-vdW-DF2 it grew the metal in 13 of 15 that did (7 if every adsorbate crowds every other, and 4 in RPBE), though two of those were only a Cu precursor's own decomposition. The count stayed at 13 until more of nitrogen's steps were added, which made it 14, but that came after these results had been seen, so the gain is no test. It grew the metal in just 2 of 12 more that had been set aside as poorer tests. It grew a conducting nitride in 2 of 10 that did, and only from 450 °C. Of 28 that gave an oxide, another nitride or nothing, it wrongly grew the conductor in 11 (4 with that crowding), and nothing in 14. With O₂ or O₃ as the only co-reactant, all 12 processes of Co, Cu, Ni and W really gave oxides, but it gave the metal in 7. It was off by a mean 122 K (23% of the absolute temperature; +89 K with its sign) in 11 lowest reported temperatures of growth, most of all on the nitrides, against 79 K for guessing their median. In 11 temperatures of decomposition, many only bounds and none on Cu or Ni, it was off by 264 K (51%; +264 K), or 135 K (26%; +84 K) with graphite, against 66 K. Those figures count as 650 °C the 2 that didn't grow below that, and the 7 that didn't decompose (1 with graphite)."], "members": [{"member": "Mo(110)", "rev-vdW-DF2": 0.0, "r²SCAN+rVV10": 0.0, "optB88-vdW": 0.0, "RPBE": 0.0}, {"member": "Mo(111)", "note": "MoCl3 leaves as fast as its vapour pressure in the model allows at 350 to 425 °C in rev-vdW-DF2; 350 to 425 °C in r²SCAN+rVV10. That rate is an upper bound, and the pressure can be several powers of ten off, so any etching, onset or end of growth there is unsure. At 300 to 350 °C in RPBE the cycles don't settle, but swing, and their mean is given. Such swings need the model's uniform layer, and may not be real.", "rev-vdW-DF2": 0.0, "r²SCAN+rVV10": 0.0, "optB88-vdW": 0.0, "RPBE": 0.0}, {"member": "Mo(321)", "note": "In the model all sites are alike, and each fragment and top has the best place that was found, so on this face every site can act as the step's edge, and the terraces have no paths of their own. At 250 °C in RPBE the cycles don't settle, but swing, and their mean is given. Such swings need the model's uniform layer, and may not be real. Near or below the simulated amounts of C*, DFT's layers rebuild the face or react, so their saturation is unsure, and a real face may go on reacting.", "rev-vdW-DF2": 0.0, "r²SCAN+rVV10": 0.0, "optB88-vdW": 0.0, "RPBE": 0.0}], "agreement": {"margin": 25.0, "all methods but RPBE": {"on_each_member's_sign": {"agree": 0, "disagree": 0, "too_close_to_tell": 3}, "on_each_pair's_order": {"agree": 0, "disagree": 0, "too_close_to_tell": 3}}, "all methods": {"on_each_member's_sign": {"agree": 0, "disagree": 0, "too_close_to_tell": 3}, "on_each_pair's_order": {"agree": 0, "disagree": 0, "too_close_to_tell": 3}}, "r²SCAN+rVV10 against rev-vdW-DF2": {"on_each_member's_sign": {"agree": 0, "disagree": 0, "too_close_to_tell": 3}, "on_each_pair's_order": {"agree": 0, "disagree": 0, "too_close_to_tell": 3}, "mean_difference": 0.0, "mean_absolute_difference_as_percent_of_the_mean_size": null, "mean_absolute_difference_in_changes_between_members_as_percent_of_their_mean_size": null}, "optB88-vdW against rev-vdW-DF2": {"on_each_member's_sign": {"agree": 0, "disagree": 0, "too_close_to_tell": 3}, "on_each_pair's_order": {"agree": 0, "disagree": 0, "too_close_to_tell": 3}, "mean_difference": 0.0, "mean_absolute_difference_as_percent_of_the_mean_size": null, "mean_absolute_difference_in_changes_between_members_as_percent_of_their_mean_size": null}, "RPBE against rev-vdW-DF2": {"on_each_member's_sign": {"agree": 0, "disagree": 0, "too_close_to_tell": 3}, "on_each_pair's_order": {"agree": 0, "disagree": 0, "too_close_to_tell": 3}, "mean_difference": 0.0, "mean_absolute_difference_as_percent_of_the_mean_size": null, "mean_absolute_difference_in_changes_between_members_as_percent_of_their_mean_size": null}}}]}